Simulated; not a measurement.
{"reaction": "Si(CH3)2(OCH3)2 + CH3OH → Si(CH3)(OCH3)3 + CH4", "what": "Protolysis in the gas: the CH3O of CH3OH takes the place of CH3 on Si, and that leaves with its H.", "about": "One reaction of two uncharged molecules in the gas. The first is a precursor for atomic layer or chemical vapour deposition, a fragment of one or the product of its earlier exchanges, and the other a co-reactant, etchant, by-product or radical that it may meet. Such reactions run where doses overlap, and are only analogues of those on a surface. The reaction was listed by rule, so the same pair may react faster in another way, and its molecules may never have been made. Each is taken as a monomer, though some, such as BH3 and many of Al's, dimerise. Formulas show which atoms are joined, and no multiple bonds.", "method": {"program": "PySCF 2.15.1, in Gaussian basis sets with density fitting. Elements beyond Kr have scalar-relativistic core potentials, and lighter ones no relativity.", "search": "The learned potential OrbMol-v2 searched each molecule's shapes, conformers and spins. It sought the path from random guesses with the bonds half made, and by drawing the free molecules together, and followed each saddle down on both sides. Isomers of one complex are taken to interconvert freely.", "structures": "The lowest few forms of each molecule and the lowest path's saddles were relaxed in ωB97X-D3(BJ), in def2-TZVP with def2-SVP on C and H. So were that path's intermediates, and the reactants' complex and the deepest one where the potential binds them by over 34 kJ/mol, in one whole spin. That functional also gave the harmonic vibrations (by finite differences), the dipoles, the Mayer bond orders and the Hirshfeld charges, whose free atoms are spherical, spin-restricted Hartree–Fock ones.", "energies": "Single points on those structures in def2-TZVPD, with no counterpoise correction. ωB97M-V is the main method, and each molecule has the spin that is lowest in it. Open shells are unrestricted, and so is a singlet saddle, pair's complex or molecule with a partly filled d shell, where ωB97X-D3(BJ) finds that lower. Those states were tested for stability only in that functional, from which the others start. The d⁰ molecules of Cr, Ru and Os were tested too, unless a doubt says otherwise, but are taken as open shells only where all four functionals prefer that by 8 kJ/mol or more, since exact exchange favours it. Other singlet molecules are restricted and untested. r²SCAN has no exact exchange, and usually puts barriers too low. Spin–orbit coupling is left out, but for the levels of free O, OH and halogen atoms, which are from separate first-order PBE0 runs in our DFT code.", "CCSD(T)": "On restricted Hartree–Fock orbitals with a frozen core, in def2-TZVPP, plus MP2's change on going to def2-QZVPP. It isn't extrapolated to a complete basis. Transition metals' outer s and p shells, and the d shells of Ga to Br and In to I, are correlated in these valence bases with no counterpoise correction, which overbinds their saddles and complexes (by up to 26 kJ/mol, or 39%, in a few tests in MP2).", "thermal_terms": "Ideal gases at 1 bar, of rigid rotors with unscaled harmonic vibrations, each in one conformer. The entropy of modes under about 100 cm⁻¹ is damped by Grimme's formula. All the methods share these terms.", "rates": "Transition-state theory from the free reactants over each saddle, with Eckart's tunnelling. That is in series with their meeting, as hard spheres 5 Å across, and with the products' parting, by detailed balance with such a meeting (or for a single product, with its falling apart at kT/h). They're forward rates, in the limit of high pressure, with any complex in a steady state. An error of 10 kJ/mol changes one eightfold at 300 °C. The shared entropies' error can be tenfold too, and isn't in the spread."}, "known_errors": ["Against measurements on small molecules, ωB97M-V missed three of our five marks. Its reaction enthalpies are off by 7 kJ/mol on average (8%) in 27 cases with no transition metal, which passed, and by 20 (24%) in 14 with one, which missed. Its 16 rates of abstraction are off threefold on average, which passed. Its 12 other rates are off twentyfold, and their changes between like cases by 106%, which missed. The worst are its only two of transition metals: Ti(NMe2)4 with NH3 is ten million times too slow, for no known reason, and Fe(CO)4 with H2, which changes spin, 20,000 times too fast. Its 20 activation energies are off by 7 kJ/mol (42%), which missed. In that order CCSD(T), which lacks that Ti case, is off by 6%, 16%, elevenfold, eightfold and 21%. Four more cases have no calculated rate. Nearly all the rates are of silanes and germanes, and none is of Mo, W, Ru, Rh or Ir, nor of an exchange between centres, a silylation, an addition to an oxo or a transfer of O.", "In 47 random cases with a rate, most of them small, a separate search from other random starts gave one over ten times higher in 1 (2%), by 300,000 times, and over ten times lower in 2.", "DFT refines only the potential's lowest saddle for a stage, unless that fails. "], "molecules": {"Si(CH3)2(OCH3)2": {"spin": "singlet", "reacting_bonds": ["Si–C 1.86 Å, order 1.15"], "charges_e": ["Si +0.47"], "dipole_D": 0.35, "symmetry_number": 2}, "CH3OH": {"spin": "singlet", "reacting_bonds": ["H–O 0.96 Å, order 0.98"], "dipole_D": 1.78, "symmetry_number": 1}, "Si(CH3)(OCH3)3": {"spin": "singlet", "reacting_bonds": ["Si–O 1.65 Å, order 1.15"], "charges_e": ["Si +0.51"], "dipole_D": 1.27, "symmetry_number": 1}, "CH4": {"spin": "singlet", "reacting_bonds": ["H–C 1.10 Å, order 1.00"], "dipole_D": 0.0, "symmetry_number": 12}}, "reaction_enthalpy_at_298_K_kJ_mol": {"ωB97M-V": -116.1, "PW6B95-D3(BJ)": -117.7, "PBE0-D3(BJ)": -109.0, "r²SCAN-D4": -118.8, "CCSD(T)": -118.1, "range": "9.8 kJ/mol, 8% of their mean size", "signs": "agree"}, "of_which_zero_point_kJ_mol": -1.3, "reaction_entropy_at_298_K_J_mol_K": -19.1, "ωB97M-V_reaction_free_energy_at_1_bar_kJ_mol": {"100 °C": -108.3, "200 °C": -105.4, "300 °C": -102.3, "400 °C": -98.9}, "paths": [{"whole_spin": "singlet", "tries": 208, "path": "The lowest found. A lower one may exist.", "stages": [{"saddle_between": "the reactants' complex and the products' complex, by descents on the potential, whose saddle is like this one", "imaginary_mode_cm-1": "1040i", "enthalpy_over_the_free_reactants_at_298_K_kJ_mol": {"ωB97M-V": 159.8, "PW6B95-D3(BJ)": 160.7, "PBE0-D3(BJ)": 156.9, "r²SCAN-D4": 148.2, "CCSD(T)": 165.2, "range": "17.0 kJ/mol, 11% of their mean size", "signs": "agree"}, "of_which_zero_point_kJ_mol": -1.8, "entropy_at_298_K_J_mol_K": -184.2, "parting": ["Si–C 2.19 Å, order 0.72", "H–O 1.11 Å, order 0.56"], "forming": ["Si–O 1.86 Å, order 0.63", "H–C 1.50 Å, order 0.34"], "other_bonds_between_the_two": ["Si–H 1.90 Å, order 0.12"], "charge_on_the_first_reactants_atoms_e": -0.13, "structure_Å": "C 0.00 0.00 0.00; H 0.90 -0.18 -0.61; H -0.04 1.08 0.22; H -0.89 -0.25 -0.61; O 0.08 -0.77 1.17; Si -1.18 -0.86 2.30; C -3.01 -1.31 3.42; H -3.48 -2.30 3.56; H -2.49 -1.11 4.36; H -3.82 -0.57 3.30; C -1.49 0.97 2.58; H -1.88 1.16 3.59; H -0.57 1.55 2.44; H -2.24 1.34 1.86; O -0.41 -1.84 3.37; C 0.98 -2.15 3.34; H 1.21 -2.73 4.25; H 1.60 -1.24 3.32; H 1.24 -2.75 2.46; C -1.78 -2.97 0.47; H -2.57 -3.37 -0.18; H -1.53 -3.69 1.26; H -0.88 -2.75 -0.11; O -2.25 -1.74 1.05; H -2.80 -1.80 2.01"}]}], "rates": {"°C": [100, 200, 300, 400], "log10_rate_constant_cm3_per_molecule_and_s": {"ωB97M-V": [-38.1, -33.3, -30.1, -27.8], "PW6B95-D3(BJ)": [-38.2, -33.4, -30.2, -27.9], "PBE0-D3(BJ)": [-37.6, -32.9, -29.8, -27.6], "r²SCAN-D4": [-36.4, -32.0, -29.0, -26.9], "CCSD(T)": [-38.8, -33.9, -30.6, -28.2], "range": [2.4, 1.9, 1.6, 1.3]}, "ωB97M-V_log10_chance_per_collision": [-28.7, -24.0, -20.8, -18.6], "ωB97M-V_limited_at_300_°C_by": "a saddle", "ωB97M-V_tunnelling_factor_at_the_highest_saddle": [2.2, 1.6, 1.4, 1.2]}, "run_times": ["search over shapes, conformers and spins, with the learned potential OrbMol-v2, 4 runs (5 to 20 atoms): 9 to 60 s each on 4 vCPUs (AMD EPYC, Intel Xeon).", "ωB97X-D3(BJ) relaxations and vibrations, and single points in four functionals, in PySCF, 2 runs (19 to 20 atoms): 744 to 1,113 s each on 8 vCPUs (AMD EPYC).", "ωB97X-D3(BJ) relaxations and vibrations, and single points in four functionals, in PySCF, 2 runs (5 to 6 atoms): 15 to 31 s each on 4 vCPUs (AMD EPYC).", "search for a reaction's path, with the learned potential OrbMol-v2, 2 runs (25 atoms): 1,054 to 1,118 s each on 16 vCPUs (AMD EPYC).", "ωB97X-D3(BJ) saddle search and vibrations, and single points in four functionals, in PySCF (25 atoms): 1,870 s on 8 vCPUs (AMD EPYC).", "CCSD(T) in a triple-zeta basis, and MP2 in that and a quadruple-zeta one, in PySCF, 2 runs (20 to 25 atoms): 2,080 to 10,679 s each on 32 vCPUs (AMD EPYC).", "CCSD(T) in a triple-zeta basis, and MP2 in that and a quadruple-zeta one, in PySCF (19 atoms): 3,330 s on 16 vCPUs (AMD EPYC).", "CCSD(T) in a triple-zeta basis, and MP2 in that and a quadruple-zeta one, in PySCF, 2 runs (5 to 6 atoms): 7 to 21 s each on 4 vCPUs (AMD EPYC)."]}